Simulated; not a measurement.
{"formula": "SbOF3", "space_group": "P2_12_12_1", "property": "lattice thermal conductivity", "of": {"temperature_K": 300}, "method": {"name": "the phonons' Boltzmann equation with three-phonon, four-phonon and isotope scattering, and wave-like tunnelling between branches, on forces from r²SCAN", "program": "The DFT code, phono3py 4.13 and FourPhonon 1.3, with our own scripts for the force constants", "known_error": "In our test of r²SCAN near 300 K on 44 crystals that are bonded in three dimensions, it lay typically 13% above single crystals' measured values and 50% above polycrystals', and one in ten was off by a factor of 2."}, "notes": ["The crystal is taken as perfectly ordered, and any mixing of its elements on one kind of site, as in a solid solution, would usually lower the conductivity, and greatly if their masses differ widely.", "The conductivity is a mean over directions, for the perfect lattice as it is at 0 K, whether or not that survives to this temperature.", "The force constants were fitted to the forces in 70 randomly displaced supercells, with Born charges found by perturbation theory with r²SCAN.", "The strongest bonds set the cubic forces' share, which says little of a loosely held atom.", "The carriers' medians are weighted by the heat that each mode carries, and that of the free path needn't be the product of the other two. These medians follow whichever modes still carry the heat, so more scattering can raise them.", "Branches are counted from the lowest at each wavevector.", "The phonons' mesh has 315 wavevectors, and a listed mode's share of the heat is that of all its equivalent wavevectors together. The modes nearest Γ also stand for the longer waves that the mesh misses, so their shares, and those of the lowest frequencies, depend on the mesh. The four-phonon rates are sampled at random, so the lifetime and share of a mode that is scattered mostly that way can be far off.", "Tunnelling between branches is in the conductivity, and is left out of the shares of the heat and of the medians.", "An element's sites are numbered in the order in which the structure lists them.", "Wavevectors q are in the reciprocal axes of the conventional cell.", "The values leave out spin–orbit coupling.", "The remaining notes are on the crystal's structure and ground state.", "The gap of a halide in r²SCAN is typically 25 to 35% too narrow, by our tests."], "caution": "The crystal's structure or ground state is in some doubt; see the notes after the results.", "values": {"conductivity_W_per_m_K": 1.8, "conductivity_by_axis_W_per_m_K": {"a": 1.7, "b": 1.7, "c": 1.9}, "isotopically_pure_conductivity_W_per_m_K": 1.8, "conductivity_in_100_nm_grains_W_per_m_K": 1.4, "conductivity_by_axis_within_one_100_nm_grain_W_per_m_K": {"a": 1.4, "b": 1.4, "c": 1.6}, "frequency_below_which_heat_is_carried_in_100_nm_grains_cm-1": {"50%": 47, "90%": 242}, "percent_of_heat_by_the_lowest_three_branches_in_100_nm_grains": 65, "lattice_thermal_diffusivity_mm2_per_s": 0.71, "isochoric_heat_capacity_MJ_per_m3_K": 2.47, "heat_carriers": {"median_free_path_nm": 14, "median_speed_km_per_s": 2.1, "median_lifetime_ps": 6.7, "percent_of_heat_capacity_that_carries_half_the_heat": 0.72}, "frequency_below_which_heat_is_carried_cm-1": {"50%": 43, "90%": 201}, "percent_of_heat_by_frequency_cm-1": {"0 to 50": 62, "50 to 100": 21, "100 to 150": 5, "150 to 200": 2, "200 to 250": 3, "250 to 300": 2, "300 to 350": 0, "350 to 400": 0, "400 to 450": 1, "over 450": 5}, "percent_of_heat_by_branch": {"1": 28, "2": 27, "3": 17, "4": 5, "5": 3, "6": 1, "7 to 60": 19}, "modes_that_carry_the_most_heat": [{"branch": 2, "at": "q = (0, 0, 1/5)", "equivalent_wavevectors": 2, "frequency_cm-1": 23, "speed_km_per_s": 2.9, "lifetime_ps": 32, "percent_of_heat": 3.1}, {"branch": 2, "at": "q = (1/9, 0, 0)", "equivalent_wavevectors": 2, "frequency_cm-1": 21, "speed_km_per_s": 3.0, "lifetime_ps": 30, "percent_of_heat": 3.0}, {"branch": 3, "at": "q = (0, 0, 1/5)", "equivalent_wavevectors": 2, "frequency_cm-1": 31, "speed_km_per_s": 3.9, "lifetime_ps": 17, "percent_of_heat": 3.0}, {"branch": 1, "at": "q = (1/9, 0, 0)", "equivalent_wavevectors": 2, "frequency_cm-1": 17, "speed_km_per_s": 2.3, "lifetime_ps": 47, "percent_of_heat": 2.8}, {"branch": 1, "at": "q = (0, 0, 1/5)", "equivalent_wavevectors": 2, "frequency_cm-1": 20, "speed_km_per_s": 2.6, "lifetime_ps": 35, "percent_of_heat": 2.8}, {"branch": 2, "at": "q = (0, 1/7, 0)", "equivalent_wavevectors": 2, "frequency_cm-1": 24, "speed_km_per_s": 2.7, "lifetime_ps": 24, "percent_of_heat": 2.6}, {"branch": 1, "at": "q = (0, 1/7, 0)", "equivalent_wavevectors": 2, "frequency_cm-1": 21, "speed_km_per_s": 2.3, "lifetime_ps": 32, "percent_of_heat": 2.5}, {"branch": 3, "at": "q = (0, 1/7, 0)", "equivalent_wavevectors": 2, "frequency_cm-1": 33, "speed_km_per_s": 3.6, "lifetime_ps": 13, "percent_of_heat": 2.4}], "heat_capacity_weighted_anharmonic_linewidth_percent_of_frequency": 3.2, "cubic_forces_at_classical_thermal_displacements_percent_of_harmonic": 16, "four_phonon_percent_of_heat_carrying_phonons_scattering": 18, "tunnelling_percent_of_conductivity": 17}, "structure": {"cell": {"a": 5.196, "b": 5.505, "c": 9.223}, "sites": [["Sb", "4a", 0.148, 0.1438, 0.1136], ["O", "4a", 0.1846, 0.658, 0.4714], ["F", "4a", 0.0412, 0.4528, 0.226], ["F", "4a", 0.0892, 0.8563, 0.7505], ["F", "4a", 0.2582, 0.1584, 0.5409]], "relaxed_in": "r²SCAN", "starting_structure": "a guess, made by putting other elements into another crystal's structure, and relaxing or resizing it with learned potentials"}, "ground_state": {"method": "r²SCAN", "program": "dft", "energy_above_hull_meV_per_atom": 4, "magnetic_order": "none"}, "notes_on_the_results": {"notes": ["The conductivity would be 21% higher without four-phonon scattering, and unchanged in the relaxation-time approximation.", "Our own correction for the longest sound waves, which phono3py's mesh samples poorly, gives 14% of the conductivity.", "The grains' walls are taken to scatter every phonon. The conductivity in grains includes 0.30 W/(m K) of tunnelling, which was calculated again with the walls' scattering added to the modes' widths. The values by axis within one grain include tunnelling.", "Tunnelling isn't calculated again for the mean values without four-phonon scattering and with one isotope of each element, but is held at 0.30 W/(m K).", "By the fitted force constants, the lowest optical mode at Γ is 45 cm⁻¹, with 60% of its kinetic energy on F (31% on F2 and 16% on F1) and 38% on Sb; and the lowest mode of the waves that double the cell, at q = (0, 0, 1/2), is 40 cm⁻¹, moving the atoms mostly along b, with 53% of its kinetic energy on Sb and 44% on F (20% on F2 and 13% on F1). A mode can be low because its atoms are heavy, so these shares needn't show which atom is held most loosely.", "A separate calculation of its harmonic spectrum, by frozen waves, found no imaginary mode at its own wavevectors.", "The remaining notes are on the crystal's structure and ground state.", "Only estimates put some other structures of this formula higher, so one may still be lower. They rest on stored DFT results in the DFT code's r²SCAN+D4, shifted by a fit to the scale of the DFT code's r²SCAN. Only the shift depends on structures that a learned potential relaxed."]}, "run_times": {"this_property": ["Drawing of randomly displaced supercells: 2 s on 4 vCPUs (AMD EPYC).", "r²SCAN single point, 62 runs: from 6 s (80 atoms, 4 k-points) to 34 s (100 atoms, 6 k-points) on 16 vCPUs, summing to 15 min.", "r²SCAN single point, 12 runs (60 atoms, 4 k-points): 15 to 40 s each on 4 vCPUs (Intel Xeon), summing to 5.2 min.", "r²SCAN DFPT permittivity and Born charges with their ground state (20 atoms, 36 k-points, further k-points of its own for the field's response): 89 s on 16 vCPUs (Intel Xeon).", "phono3py and FourPhonon, phonon Boltzmann transport with three-phonon scattering and randomly sampled four-phonon processes, after a fit of force constants to given forces (20 atoms, 315 three-phonon q-points): 5.3 min on 16 vCPUs (AMD EPYC).", "Together these used 6.2 vCPU-hours."]}}